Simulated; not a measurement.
{"series": "Diffusion of Ca along interfaces of Mo (bcc)", "what_changes": "the liner or cap", "about": "These values are gathered from the members' own records, and the series may have further members that aren't given here. A pair of members is compared in the methods that have both. The methods disagree on it if two put it in opposite orders, each by more than any stated margin, and it's otherwise too close to tell if one is within that margin. Signs are counted likewise. A percentage is null where the mean size is within the margin. Agreement between methods doesn't show that they're right.", "quantities": [{"quantity": "activation energy in the easiest direction, in eV", "methods_and_checks": ["r²SCAN forms and saddles in the DFT code, from a learned potential's search, with the other methods as single points on those structures, scaled to their own lattices. They're at 0 K, with one defect in a small periodic cell. Each activation energy counts from the lowest state in its own cell, so an interface that binds the mover can have a higher one than the crystal and still carry more. H, B, C, N and O were made to travel only as interstitials. Guests weren't tried inside the liner or cap. This sort missed its lab check, of activation energies along wires' interfaces. Differences between liners or caps were off by 0.39 eV, or 128% of their measured size. Real liners and caps are often amorphous, and ours are crystals."], "members": [{"member": "coincidence interface of Mo(001) with TiN(001)", "note": "For Ca in place of Mo, with one Mo vacancy, at the interface: its highest hop along [010] moves 4 atoms at once, by 7.7 Å in all, in a cell only 8.9 Å wide, so its barrier may depend on that width.", "r²SCAN": 2.63, "PBEsol": 2.59, "RPBE": 2.49}, {"member": "coincidence interface of Mo(110) with Ti-terminated TiN(111)", "r²SCAN": 4.13, "PBEsol": 4.16, "RPBE": 3.86}, {"member": "coincidence interface of Mo(110) with β-Si3N4(0001)", "note": "For Ca as an interstitial, or on a site beside an interstitial Mo atom, at the interface: it probably lies lower just beyond the searched zone, so it may not stay at the interface.", "r²SCAN": 4.86, "PBEsol": 4.87, "RPBE": 4.52}], "agreement": {"margin": 0.05, "all methods": {"on_each_member's_sign": {"agree": 3, "disagree": 0}, "on_each_pair's_order": {"agree": 3, "disagree": 0}}, "PBEsol against r²SCAN": {"on_each_member's_sign": {"agree": 3, "disagree": 0}, "on_each_pair's_order": {"agree": 3, "disagree": 0}, "mean_difference": 0.0, "mean_absolute_difference_as_percent_of_the_mean_size": 0.7, "mean_absolute_difference_in_changes_between_members_as_percent_of_their_mean_size": 3.1}, "RPBE against r²SCAN": {"on_each_member's_sign": {"agree": 3, "disagree": 0}, "on_each_pair's_order": {"agree": 3, "disagree": 0}, "mean_difference": -0.25, "mean_absolute_difference_as_percent_of_the_mean_size": 6.5, "mean_absolute_difference_in_changes_between_members_as_percent_of_their_mean_size": 9.0}}}, {"quantity": "segregation energy of the lowest state, in eV (negative where it's bound)", "methods_and_checks": ["r²SCAN forms and saddles in the DFT code, from a learned potential's search, with the other methods as single points on those structures, scaled to their own lattices. They're at 0 K, with one defect in a small periodic cell. Each activation energy counts from the lowest state in its own cell, so an interface that binds the mover can have a higher one than the crystal and still carry more. H, B, C, N and O were made to travel only as interstitials. Guests weren't tried inside the liner or cap. This sort missed its lab check, of activation energies along wires' interfaces. Differences between liners or caps were off by 0.39 eV, or 128% of their measured size. Real liners and caps are often amorphous, and ours are crystals."], "members": [{"member": "coincidence interface of Mo(001) with TiN(001)", "note": "For Ca in place of Mo, with one Mo vacancy, at the interface: its highest hop along [010] moves 4 atoms at once, by 7.7 Å in all, in a cell only 8.9 Å wide, so its barrier may depend on that width.", "r²SCAN": -2.53, "PBEsol": -2.32, "RPBE": -2.39}, {"member": "coincidence interface of Mo(110) with Ti-terminated TiN(111)", "r²SCAN": -0.12, "PBEsol": -0.09, "RPBE": -0.11}, {"member": "coincidence interface of Mo(110) with β-Si3N4(0001)", "note": "For Ca as an interstitial, or on a site beside an interstitial Mo atom, at the interface: it probably lies lower just beyond the searched zone, so it may not stay at the interface.", "r²SCAN": -3.54, "PBEsol": -3.19, "RPBE": -3.27}], "agreement": {"margin": 0.05, "all methods": {"on_each_member's_sign": {"agree": 3, "disagree": 0}, "on_each_pair's_order": {"agree": 3, "disagree": 0}}, "PBEsol against r²SCAN": {"on_each_member's_sign": {"agree": 3, "disagree": 0}, "on_each_pair's_order": {"agree": 3, "disagree": 0}, "mean_difference": 0.197, "mean_absolute_difference_as_percent_of_the_mean_size": 9.5, "mean_absolute_difference_in_changes_between_members_as_percent_of_their_mean_size": 9.4}, "RPBE against r²SCAN": {"on_each_member's_sign": {"agree": 3, "disagree": 0}, "on_each_pair's_order": {"agree": 3, "disagree": 0}, "mean_difference": 0.14, "mean_absolute_difference_as_percent_of_the_mean_size": 6.8, "mean_absolute_difference_in_changes_between_members_as_percent_of_their_mean_size": 7.6}}}, {"quantity": "activation energy in the easiest direction less the perfect crystal's, in eV", "methods_and_checks": ["r²SCAN forms and saddles in the DFT code, from a learned potential's search, with the other methods as single points on those structures, scaled to their own lattices. They're at 0 K, with one defect in a small periodic cell. Each activation energy counts from the lowest state in its own cell, so an interface that binds the mover can have a higher one than the crystal and still carry more. H, B, C, N and O were made to travel only as interstitials. Guests weren't tried inside the liner or cap. This sort missed its lab check, of activation energies along wires' interfaces. Differences between liners or caps were off by 0.39 eV, or 128% of their measured size. Real liners and caps are often amorphous, and ours are crystals."], "members": [{"member": "coincidence interface of Mo(001) with TiN(001)", "note": "For Ca in place of Mo, with one Mo vacancy, at the interface: its highest hop along [010] moves 4 atoms at once, by 7.7 Å in all, in a cell only 8.9 Å wide, so its barrier may depend on that width.", "r²SCAN": -1.46, "PBEsol": -1.39, "RPBE": -1.19}, {"member": "coincidence interface of Mo(110) with Ti-terminated TiN(111)", "r²SCAN": 0.03, "PBEsol": 0.18, "RPBE": 0.18}, {"member": "coincidence interface of Mo(110) with β-Si3N4(0001)", "note": "For Ca as an interstitial, or on a site beside an interstitial Mo atom, at the interface: it probably lies lower just beyond the searched zone, so it may not stay at the interface.", "r²SCAN": 0.77, "PBEsol": 0.89, "RPBE": 0.85}], "agreement": {"margin": 0.05, "all methods": {"on_each_member's_sign": {"agree": 2, "disagree": 0, "too_close_to_tell": 1}, "on_each_pair's_order": {"agree": 3, "disagree": 0}}, "PBEsol against r²SCAN": {"on_each_member's_sign": {"agree": 2, "disagree": 0, "too_close_to_tell": 1}, "on_each_pair's_order": {"agree": 3, "disagree": 0}, "mean_difference": 0.113, "mean_absolute_difference_as_percent_of_the_mean_size": 15.0, "mean_absolute_difference_in_changes_between_members_as_percent_of_their_mean_size": 3.6}, "RPBE against r²SCAN": {"on_each_member's_sign": {"agree": 2, "disagree": 0, "too_close_to_tell": 1}, "on_each_pair's_order": {"agree": 3, "disagree": 0}, "mean_difference": 0.167, "mean_absolute_difference_as_percent_of_the_mean_size": 22.1, "mean_absolute_difference_in_changes_between_members_as_percent_of_their_mean_size": 8.5}}}, {"quantity": "activation energy of that mover's dilute flux in the easiest direction less the perfect crystal's, in eV (with the segregation energy counted)", "methods_and_checks": ["r²SCAN forms and saddles in the DFT code, from a learned potential's search, with the other methods as single points on those structures, scaled to their own lattices. They're at 0 K, with one defect in a small periodic cell. Each activation energy counts from the lowest state in its own cell, so an interface that binds the mover can have a higher one than the crystal and still carry more. H, B, C, N and O were made to travel only as interstitials. Guests weren't tried inside the liner or cap. This sort missed its lab check, of activation energies along wires' interfaces. Differences between liners or caps were off by 0.39 eV, or 128% of their measured size. Real liners and caps are often amorphous, and ours are crystals."], "members": [{"member": "coincidence interface of Mo(001) with TiN(001)", "note": "For Ca in place of Mo, with one Mo vacancy, at the interface: its highest hop along [010] moves 4 atoms at once, by 7.7 Å in all, in a cell only 8.9 Å wide, so its barrier may depend on that width.", "r²SCAN": -3.99, "PBEsol": -3.71, "RPBE": -3.58}, {"member": "coincidence interface of Mo(110) with Ti-terminated TiN(111)", "r²SCAN": -0.09, "PBEsol": 0.09, "RPBE": 0.07}, {"member": "coincidence interface of Mo(110) with β-Si3N4(0001)", "note": "For Ca as an interstitial, or on a site beside an interstitial Mo atom, at the interface: it probably lies lower just beyond the searched zone, so it may not stay at the interface.", "r²SCAN": -2.78, "PBEsol": -2.3, "RPBE": -2.42}], "agreement": {"margin": 0.05, "all methods": {"on_each_member's_sign": {"agree": 2, "disagree": 1}, "on_each_pair's_order": {"agree": 3, "disagree": 0}}, "PBEsol against r²SCAN": {"on_each_member's_sign": {"agree": 2, "disagree": 1}, "on_each_pair's_order": {"agree": 3, "disagree": 0}, "mean_difference": 0.313, "mean_absolute_difference_as_percent_of_the_mean_size": 13.7, "mean_absolute_difference_in_changes_between_members_as_percent_of_their_mean_size": 7.7}, "RPBE against r²SCAN": {"on_each_member's_sign": {"agree": 2, "disagree": 1}, "on_each_pair's_order": {"agree": 3, "disagree": 0}, "mean_difference": 0.31, "mean_absolute_difference_as_percent_of_the_mean_size": 13.6, "mean_absolute_difference_in_changes_between_members_as_percent_of_their_mean_size": 6.4}}}]}